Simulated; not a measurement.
{"formula": "Rb3LiOsO4", "space_group": "C2/c", "property": "magnetic ground state among collinear orders", "method": {"name": "r²SCAN", "program": "dft", "known_error": "On insulators without a U in our tests, it told rightly whether a magnet has a net moment or is an antiferromagnet in 124 of 135, missed measured ordered moments by 0.4 μB on average, and gave an order to 9 of 22 that really have none. Its competing phases and elements may have used any of our builds. Put on one zero, their energies agreed within 0.13 meV per atom in nine of ten, but about one magnetic run in fifty ended in another state."}, "notes": ["The moments are spins alone, and a site's is that within a sphere whose radius is about 0.4 of its atom's shortest bond. That holds only a third to three quarters of a 4d or 5d ion's spin.", "A label such as O1 counts that element's sites, in the structure's order.", "The values with spin–orbit coupling rest on a further run, with no atom moved and the spins started along c. All the others leave it out.", "With spin–orbit coupling a gap in r²SCAN is usually too narrow, so it needn't be nearer the real one than the gap without.", "The magnetic orders were compared without spin–orbit coupling, which is strong on Os, and can change which is lowest."], "caution": "Some of these results are doubtful; see the notes after them.", "structure": {"cell": {"a": 10.862, "b": 10.182, "c": 6.145, "beta": 105.6}, "sites": [["Rb", "4e", 0, 0.0941, 0.25], ["Rb", "8f", 0.1567, 0.4116, 0.4715], ["Li", "4e", 0, 0.7657, 0.25], ["Os", "4c", 0.25, 0.25, 0], ["O", "8f", 0.0929, 0.3207, 0.0231], ["O", "8f", 0.1575, 0.1466, 0.7528]], "relaxed_in": "r²SCAN", "starting_structure": "a guess, made by putting other elements into another crystal's structure, and relaxing or resizing it with learned potentials"}, "values": {"magnetic_order": "antiferromagnetic", "kind_of_order_is_decided_in_this_method": true, "net_moment_μB_per_formula_unit": 0.0, "site_moments_μB": {"Os": [0.81, -0.81], "O1": [0.14, -0.14], "O2": [0.14, -0.14]}, "with_spin_orbit": {"sizes_of_spin_moments_μB": {"Os": 0.78}}, "without_it_on_the_same_k_points": {"sizes_of_spin_moments_μB": {"Os": 0.81}}, "list_of_orders": [{"order": "the ground state's order (spins opposed in all of the Os–Os pairs at 5.47 Å, none at 5.95 Å and all at 7.44 Å)", "energy_meV_per_magnetic_atom": -2.2}, {"order": "spins opposed in all of the Os–Os pairs at 5.47 Å, all at 5.95 Å and none at 7.44 Å", "energy_meV_per_magnetic_atom": -2.0}, {"order": "spins opposed in all of the Os–Os pairs at 5.47 Å, half at 5.95 Å and half at 7.44 Å", "energy_meV_per_magnetic_atom": -1.7}, {"order": "spins opposed in half of the Os–Os pairs at 5.47 Å, half at 5.95 Å and none at 7.44 Å", "energy_meV_per_magnetic_atom": -1.3}, {"order": "parallel spins", "energy_meV_per_magnetic_atom": 0}]}, "ground_state": {"method": "r²SCAN", "program": "dft", "energy_above_hull_meV_per_atom": 0}, "notes_on_the_results": {"notes": ["By their coarse meshes of k-points, the list's energies can be several meV off.", "Spins are opposed in all of the Os–Os pairs at 5.47 Å and in none at 5.95 Å. The spins form alternating (100) layers, 5.2 Å apart.", "This is the lowest state found from nine collinear starts. The list's distances and energies, per Os, are from rougher runs with fewer k-points, on the structure relaxed from parallel spins. With the full k-points, and relaxed only where that promised a gain, this state lies 2.2 meV per Os below parallel spins. Relaxing this order promised next to no gain, so its structure is the one to which the parallel start relaxed. The list leaves out further states, from −1.2 up.", "The ground state's band edges weren't searched for again with spin–orbit coupling, so its gap with that may be too wide.", "Without a U, the gap in r²SCAN of a compound with moments on an open d shell can be several times too narrow."]}}